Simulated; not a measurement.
{"formula": "Eu3Pd2P4", "space_group": "C2/m", "property": "magnetic ground state among collinear orders", "method": {"name": "r²SCAN", "program": "dft", "known_error": "On compounds whose moments are Eu's in our tests, it told rightly whether a magnet has a net moment or is an antiferromagnet in 40 of 65, gave a net moment to 25 of the 51 antiferromagnets, and gave moments to all 6 that have no magnetic order. Its competing phases and elements may have used any of our builds. Put on one zero, their energies agreed within 0.13 meV per atom in nine of ten, but about one magnetic run in fifty ended in another state."}, "notes": ["The moments are spins alone, and a site's is that within a sphere whose radius is about 0.4 of its atom's shortest bond.", "A label such as Eu1 counts that element's sites, in the structure's order.", "The polarisation is averaged over about 0.1 eV.", "Eu's filled 4f levels lie too high, and can add states of one spin at the Fermi level, so the polarisation may be far too large.", "r²SCAN puts Eu's filled 4f levels too high, which narrows the gap of a compound of divalent Eu or closes it, and its volume can be 5% too small.", "r²SCAN can choose the wrong magnetic order in a metal."], "caution": "Some of these results are doubtful; see the notes after them.", "values": {"magnetic_order": "ferromagnetic", "kind_of_order_is_decided_in_this_method": false, "net_moment_μB_per_formula_unit": 20.2, "magnetisation_T": 1.29, "site_moments_μB": {"Eu1": 6.71, "Eu2": 6.7, "Pd": -0.07, "P1": -0.06, "P2": -0.05}, "spin_polarisation_at_fermi_level_percent": 83, "list_of_orders": [{"order": "spins opposed in none of the Eu1–Eu2 pairs at 4.03 Å, all of the Eu2–Eu2 pairs at 4.12 Å and all of the Eu1–Eu2 pairs at 4.16 Å", "energy_meV_per_magnetic_atom": -0.7}, {"order": "parallel spins", "energy_meV_per_magnetic_atom": 0}, {"order": "spins opposed in none of the Eu1–Eu2 pairs at 4.03 Å, none of the Eu2–Eu2 pairs at 4.12 Å and all of the Eu1–Eu2 pairs at 4.16 Å", "energy_meV_per_magnetic_atom": 0.5}, {"order": "spins opposed in all of the Eu1–Eu2 pairs at 4.03 Å, none of the Eu2–Eu2 pairs at 4.12 Å and none of the Eu1–Eu2 pairs at 4.16 Å", "energy_meV_per_magnetic_atom": 3.6}]}, "structure": {"cell": {"a": 10.836, "b": 4.217, "c": 8.075, "beta": 98.87}, "sites": [["Eu", "2a", 0, 0, 0], ["Eu", "4i", 0.3347, 0, 0.3297], ["Pd", "4i", 0.3888, 0, 0.7209], ["P", "4i", 0.0565, 0, 0.3924], ["P", "4i", 0.2782, 0, 0.9493]], "relaxed_in": "r²SCAN", "starting_structure": "a guess, made by putting other elements into another crystal's structure, and relaxing or resizing it with learned potentials"}, "ground_state": {"method": "r²SCAN", "program": "dft", "energy_above_hull_meV_per_atom": 0}, "notes_on_the_results": {"notes": ["By their coarse meshes of k-points, the list's energies can be several meV off.", "The magnetic order is undecided, since the lowest states are too close to rank with confidence. One of them has opposed spins and no net moment, and the values are for another.", "No state is clearly lower than this one, of those found from 14 collinear starts. The list's distances and energies, per Eu, are from rougher runs with fewer k-points, on the structure relaxed from parallel spins. With the two compared states relaxed and with the full k-points, the best other state (spins opposed in none of the Eu1–Eu2 pairs at 4.03 Å, none of Eu2–Eu2 at 4.12 Å and all of Eu1–Eu2 at 4.16 Å) lies 0.2 meV per Eu lower. That is so slight that parallel spins are shown by convention. The list leaves out further states, from +2.6 up."]}}